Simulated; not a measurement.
{"series": "Rh clusters on bare β-Si₃N₄(0001)", "what_changes": "the number of atoms", "about": "These values are gathered from the members' own records, and the series may have further members that aren't given here. A pair of members is compared in the methods that have both. The methods disagree on it if two put it in opposite orders, each by more than any stated margin, and it's otherwise too close to tell if one is within that margin. Signs are counted likewise. A percentage is null where the mean size is within the margin. Agreement between methods doesn't show that they're right.", "quantities": [{"quantity": "binding of the last atom, against a lone adatom, in eV", "methods_and_checks": ["Slab DFT in our DFT code, on the lowest flat and heaped clusters that a search with learned potentials and DFT found. Each semilocal method relaxed those, and any hybrid's or VASP's values are single points. A positive binding is a gain. One that breaks or much stretches a bond of the slab counts as reacted, and is used only where no other was found, or where most clusters react. A cluster is heaped if an atom sits on top of others, or stands over 1.2 Å above one and clearly further from the slab, so an upright one counts. Any other is called flat, and can be tilted, puckered or even three-dimensional. Either may be a saddle. This method missed our own marks against measurements. In r²SCAN+rVV10, dimers' binding on metals had a median error of 47% (0.09 eV; always guessing the measured median gives 34%), too strong in 6 of 14, with the right sign in 10 of 11 changes over 0.1 eV. Lone atoms' binding, nearly all on metals, had a median error of 26% (0.53 eV; always guessing the measured median gives 15%), too strong in 21 of 26, with the right sign in 48 of 62 changes over 0.1 eV. Whether the flat cluster of six is the lower gave the observed wetting in 50 of 59 pairs, and wrongly said 'wets' in 9 and 'does not wet' in 0, while guessing that metals alone are wetted gets 50. No nitride, silica or passivated face was among these. The search can miss a form's lowest cluster, and the slab, its mesh or a sheet's cell can be too small. A search of twice the effort from another seed, on 25 random pairs whose surface mostly stays intact, ended over 0.1 eV lower for 8 of 129 structures and as much higher for 1 (by at most 1.2 eV, or 11% of that one's binding against free atoms). It found 6 forms that the first hadn't, and missed 3. With a denser mesh (and a metal one layer thicker) or a wider sheet, the binding per atom of 12 clusters of four against free atoms moved by at most 0.09 eV (2%). Heaped less flat moved by at most 0.11 eV (10% of its mean size), but for one case whose new search missed the lowest heap, by 2.0 eV."], "members": [{"member": "2 atoms", "r²SCAN+rVV10": 0.26, "PBEsol": 0.25, "rev-vdW-DF2": 0.36, "HSE06+D3(BJ)": 0.15}, {"member": "3 atoms", "note": "Its heaped form reaches 2.3 Å deeper than the flat one, into the surface or a hollow of it, and so isn't a mound on top. Its own record lists doubts.", "r²SCAN+rVV10": 0.53, "PBEsol": 0.16, "rev-vdW-DF2": 0.37}, {"member": "4 atoms", "note": "Its own record lists doubts.", "r²SCAN+rVV10": -0.38, "PBEsol": -0.31, "rev-vdW-DF2": -0.24}, {"member": "5 atoms", "note": "Its flat form's atoms differ in height by 0.9 Å, so that form isn't a level layer. Its own record lists doubts.", "r²SCAN+rVV10": 0.11, "PBEsol": 0.23}, {"member": "6 atoms", "note": "A reacted structure lies 0.3 eV lower in r²SCAN+rVV10. Its own record lists doubts.", "r²SCAN+rVV10": 0.03, "PBEsol": -0.12}], "agreement": {"margin": 0.05, "all methods": {"on_each_member's_sign": {"agree": 4, "disagree": 0, "too_close_to_tell": 1}, "on_each_pair's_order": {"agree": 7, "disagree": 2, "too_close_to_tell": 1}}, "PBEsol against r²SCAN+rVV10": {"on_each_member's_sign": {"agree": 4, "disagree": 0, "too_close_to_tell": 1}, "on_each_pair's_order": {"agree": 7, "disagree": 2, "too_close_to_tell": 1}, "mean_difference": -0.068, "mean_absolute_difference_as_percent_of_the_mean_size": 55.0, "mean_absolute_difference_in_changes_between_members_as_percent_of_their_mean_size": 58.5}, "rev-vdW-DF2 against r²SCAN+rVV10": {"on_each_member's_sign": {"agree": 3, "disagree": 0}, "on_each_pair's_order": {"agree": 2, "disagree": 0, "too_close_to_tell": 1}, "mean_difference": 0.0267, "mean_absolute_difference_as_percent_of_the_mean_size": 34.2, "mean_absolute_difference_in_changes_between_members_as_percent_of_their_mean_size": 33.0}}}, {"quantity": "energy per atom over the bulk metal, in eV", "methods_and_checks": ["Slab DFT in our DFT code, on the lowest flat and heaped clusters that a search with learned potentials and DFT found. Each semilocal method relaxed those, and any hybrid's or VASP's values are single points. A positive binding is a gain. One that breaks or much stretches a bond of the slab counts as reacted, and is used only where no other was found, or where most clusters react. A cluster is heaped if an atom sits on top of others, or stands over 1.2 Å above one and clearly further from the slab, so an upright one counts. Any other is called flat, and can be tilted, puckered or even three-dimensional. Either may be a saddle. This method missed our own marks against measurements. In r²SCAN+rVV10, dimers' binding on metals had a median error of 47% (0.09 eV; always guessing the measured median gives 34%), too strong in 6 of 14, with the right sign in 10 of 11 changes over 0.1 eV. Lone atoms' binding, nearly all on metals, had a median error of 26% (0.53 eV; always guessing the measured median gives 15%), too strong in 21 of 26, with the right sign in 48 of 62 changes over 0.1 eV. Whether the flat cluster of six is the lower gave the observed wetting in 50 of 59 pairs, and wrongly said 'wets' in 9 and 'does not wet' in 0, while guessing that metals alone are wetted gets 50. No nitride, silica or passivated face was among these. The search can miss a form's lowest cluster, and the slab, its mesh or a sheet's cell can be too small. A search of twice the effort from another seed, on 25 random pairs whose surface mostly stays intact, ended over 0.1 eV lower for 8 of 129 structures and as much higher for 1 (by at most 1.2 eV, or 11% of that one's binding against free atoms). It found 6 forms that the first hadn't, and missed 3. With a denser mesh (and a metal one layer thicker) or a wider sheet, the binding per atom of 12 clusters of four against free atoms moved by at most 0.09 eV (2%). Heaped less flat moved by at most 0.11 eV (10% of its mean size), but for one case whose new search missed the lowest heap, by 2.0 eV."], "members": [{"member": "2 atoms", "r²SCAN+rVV10": 0.61, "PBEsol": 0.67, "rev-vdW-DF2": 0.6}, {"member": "3 atoms", "note": "Its heaped form reaches 2.3 Å deeper than the flat one, into the surface or a hollow of it, and so isn't a mound on top. Its own record lists doubts.", "r²SCAN+rVV10": 0.48, "PBEsol": 0.66, "rev-vdW-DF2": 0.54}, {"member": "4 atoms", "note": "Its own record lists doubts.", "r²SCAN+rVV10": 0.64, "PBEsol": 0.77, "rev-vdW-DF2": 0.66}, {"member": "5 atoms", "note": "Its flat form's atoms differ in height by 0.9 Å, so that form isn't a level layer. Its own record lists doubts.", "r²SCAN+rVV10": 0.64, "PBEsol": 0.73}, {"member": "6 atoms", "note": "A reacted structure lies 0.3 eV lower in r²SCAN+rVV10. Its own record lists doubts.", "r²SCAN+rVV10": 0.65, "PBEsol": 0.76, "rev-vdW-DF2": 0.66}], "agreement": {"margin": 0.04, "all methods": {"on_each_member's_sign": {"agree": 5, "disagree": 0}, "on_each_pair's_order": {"agree": 3, "disagree": 0, "too_close_to_tell": 7}}, "PBEsol against r²SCAN+rVV10": {"on_each_member's_sign": {"agree": 5, "disagree": 0}, "on_each_pair's_order": {"agree": 3, "disagree": 0, "too_close_to_tell": 7}, "mean_difference": 0.114, "mean_absolute_difference_as_percent_of_the_mean_size": 18.9, "mean_absolute_difference_in_changes_between_members_as_percent_of_their_mean_size": 75.7}, "rev-vdW-DF2 against r²SCAN+rVV10": {"on_each_member's_sign": {"agree": 4, "disagree": 0}, "on_each_pair's_order": {"agree": 3, "disagree": 0, "too_close_to_tell": 3}, "mean_difference": 0.02, "mean_absolute_difference_as_percent_of_the_mean_size": 4.2, "mean_absolute_difference_in_changes_between_members_as_percent_of_their_mean_size": 40.7}}}, {"quantity": "heaped less flat, for the whole cluster (positive if flat is lower), in eV", "methods_and_checks": ["Slab DFT in our DFT code, on the lowest flat and heaped clusters that a search with learned potentials and DFT found. Each semilocal method relaxed those, and any hybrid's or VASP's values are single points. A positive binding is a gain. One that breaks or much stretches a bond of the slab counts as reacted, and is used only where no other was found, or where most clusters react. A cluster is heaped if an atom sits on top of others, or stands over 1.2 Å above one and clearly further from the slab, so an upright one counts. Any other is called flat, and can be tilted, puckered or even three-dimensional. Either may be a saddle. This method missed our own marks against measurements. In r²SCAN+rVV10, dimers' binding on metals had a median error of 47% (0.09 eV; always guessing the measured median gives 34%), too strong in 6 of 14, with the right sign in 10 of 11 changes over 0.1 eV. Lone atoms' binding, nearly all on metals, had a median error of 26% (0.53 eV; always guessing the measured median gives 15%), too strong in 21 of 26, with the right sign in 48 of 62 changes over 0.1 eV. Whether the flat cluster of six is the lower gave the observed wetting in 50 of 59 pairs, and wrongly said 'wets' in 9 and 'does not wet' in 0, while guessing that metals alone are wetted gets 50. No nitride, silica or passivated face was among these. The search can miss a form's lowest cluster, and the slab, its mesh or a sheet's cell can be too small. A search of twice the effort from another seed, on 25 random pairs whose surface mostly stays intact, ended over 0.1 eV lower for 8 of 129 structures and as much higher for 1 (by at most 1.2 eV, or 11% of that one's binding against free atoms). It found 6 forms that the first hadn't, and missed 3. With a denser mesh (and a metal one layer thicker) or a wider sheet, the binding per atom of 12 clusters of four against free atoms moved by at most 0.09 eV (2%). Heaped less flat moved by at most 0.11 eV (10% of its mean size), but for one case whose new search missed the lowest heap, by 2.0 eV."], "members": [{"member": "3 atoms", "note": "Its heaped form reaches 2.3 Å deeper than the flat one, into the surface or a hollow of it, and so isn't a mound on top. Its own record lists doubts.", "r²SCAN+rVV10": 1.83, "PBEsol": 1.52, "rev-vdW-DF2": 1.69}, {"member": "4 atoms", "note": "Its own record lists doubts.", "r²SCAN+rVV10": 0.89, "PBEsol": 0.8, "rev-vdW-DF2": 0.79, "HSE06+D3(BJ)": 1.24}, {"member": "5 atoms", "note": "Its flat form's atoms differ in height by 0.9 Å, so that form isn't a level layer. Its own record lists doubts.", "r²SCAN+rVV10": 0.87, "PBEsol": 1.02}, {"member": "6 atoms", "note": "A reacted structure lies 0.3 eV lower in r²SCAN+rVV10. Its own record lists doubts.", "r²SCAN+rVV10": 1.16, "PBEsol": 0.9, "rev-vdW-DF2": 0.91, "HSE06+D3(BJ)": 1.34}], "agreement": {"margin": 0.05, "all methods": {"on_each_member's_sign": {"agree": 4, "disagree": 0}, "on_each_pair's_order": {"agree": 4, "disagree": 1, "too_close_to_tell": 1}}, "PBEsol against r²SCAN+rVV10": {"on_each_member's_sign": {"agree": 4, "disagree": 0}, "on_each_pair's_order": {"agree": 4, "disagree": 1, "too_close_to_tell": 1}, "mean_difference": -0.127, "mean_absolute_difference_as_percent_of_the_mean_size": 17.1, "mean_absolute_difference_in_changes_between_members_as_percent_of_their_mean_size": 49.2}, "rev-vdW-DF2 against r²SCAN+rVV10": {"on_each_member's_sign": {"agree": 3, "disagree": 0}, "on_each_pair's_order": {"agree": 3, "disagree": 0}, "mean_difference": -0.163, "mean_absolute_difference_as_percent_of_the_mean_size": 12.6, "mean_absolute_difference_in_changes_between_members_as_percent_of_their_mean_size": 16.0}, "HSE06+D3(BJ) against r²SCAN+rVV10": {"on_each_member's_sign": {"agree": 2, "disagree": 0}, "on_each_pair's_order": {"agree": 1, "disagree": 0}, "mean_difference": 0.265, "mean_absolute_difference_as_percent_of_the_mean_size": 25.9, "mean_absolute_difference_in_changes_between_members_as_percent_of_their_mean_size": 63.0}}}]}